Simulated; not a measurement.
{"reaction": "Rh(C2H4)2(acac) + Cl → Rh(CH3C(O)CHC(CH2)O)(C2H4)2 + HCl", "what": "Abstraction in the gas: Cl takes H from C.", "abbreviations": {"acac": "acetylacetonate, C5H7O2"}, "about": "One reaction of two uncharged molecules in the gas. The first is a precursor for atomic layer or chemical vapour deposition, a fragment of one or the product of its earlier exchanges, and the other a co-reactant, etchant, by-product or radical that it may meet. Such reactions run where doses overlap, and are only analogues of those on a surface. The reaction was listed by rule, so the same pair may react faster in another way, and its molecules may never have been made. Each is taken as a monomer, though some, such as BH3 and many of Al's, dimerise. Formulas show which atoms are joined, and no multiple bonds.", "method": {"program": "PySCF 2.15.1, in Gaussian basis sets with density fitting. Elements beyond Kr have scalar-relativistic core potentials, and lighter ones no relativity.", "search": "The learned potential OrbMol-v2 searched each molecule's shapes, conformers and spins. It sought the path from random guesses with the bonds half made, and by drawing the free molecules together, and followed each saddle down on both sides. Isomers of one complex are taken to interconvert freely.", "structures": "The lowest few forms of each molecule and the lowest path's saddles were relaxed in ωB97X-D3(BJ), in def2-TZVP with def2-SVP on C and H. So were that path's intermediates, and the reactants' complex and the deepest one where the potential binds them by over 34 kJ/mol, in one whole spin. That functional also gave the harmonic vibrations (by finite differences), the dipoles, the Mayer bond orders and the Hirshfeld charges, whose free atoms are spherical, spin-restricted Hartree–Fock ones.", "energies": "Single points on those structures in def2-TZVPD, with no counterpoise correction. ωB97M-V is the main method, and each molecule has the spin that is lowest in it. Open shells are unrestricted, and so is a singlet saddle, pair's complex or molecule with a partly filled d shell, where ωB97X-D3(BJ) finds that lower. Those states were tested for stability only in that functional, from which the others start. The d⁰ molecules of Cr, Ru and Os were tested too, unless a doubt says otherwise, but are taken as open shells only where all four functionals prefer that by 8 kJ/mol or more, since exact exchange favours it. Other singlet molecules are restricted and untested. r²SCAN has no exact exchange, and usually puts barriers too low. Spin–orbit coupling is left out, but for the levels of free O, OH and halogen atoms, which are from separate first-order PBE0 runs in our DFT code.", "thermal_terms": "Ideal gases at 1 bar, of rigid rotors with unscaled harmonic vibrations, each in one conformer. The entropy of modes under about 100 cm⁻¹ is damped by Grimme's formula. All the methods share these terms.", "rates": "Transition-state theory from the free reactants over each saddle, with Eckart's tunnelling. That is in series with their meeting, as hard spheres 5 Å across, and with the products' parting, by detailed balance with such a meeting (or for a single product, with its falling apart at kT/h). They're forward rates, in the limit of high pressure, with any complex in a steady state. An error of 10 kJ/mol changes one eightfold at 300 °C. The shared entropies' error can be tenfold too, and isn't in the spread."}, "known_errors": ["Against measurements on small molecules, ωB97M-V missed three of our five marks. Its reaction enthalpies are off by 7 kJ/mol on average (8%) in 27 cases with no transition metal, which passed, and by 20 (24%) in 14 with one, which missed. Its 16 rates of abstraction are off threefold on average, which passed. Its 12 other rates are off twentyfold, and their changes between like cases by 106%, which missed. The worst are its only two of transition metals: Ti(NMe2)4 with NH3 is ten million times too slow, for no known reason, and Fe(CO)4 with H2, which changes spin, 20,000 times too fast. Its 20 activation energies are off by 7 kJ/mol (42%), which missed. In that order CCSD(T), which lacks that Ti case, is off by 6%, 16%, elevenfold, eightfold and 21%. Four more cases have no calculated rate. Nearly all the rates are of silanes and germanes, and none is of Mo, W, Ru, Rh or Ir, nor of an exchange between centres, a silylation, an addition to an oxo or a transfer of O.", "In 47 random cases with a rate, most of them small, a separate search from other random starts gave one over ten times higher in 1 (2%), by 300,000 times, and over ten times lower in 2.", "DFT refines only the potential's lowest saddle for a stage, unless that fails. "], "molecules": {"Rh(C2H4)2(acac)": {"spin": "singlet", "reacting_bonds": ["C–H 1.10 Å, order 0.96"], "charges_e": ["Rh +0.36", "C -0.12"], "dipole_D": 1.29, "symmetry_number": 2}, "Cl": {"spin": "doublet", "dipole_D": 0.0, "symmetry_number": 1}, "Rh(CH3C(O)CHC(CH2)O)(C2H4)2": {"spin": "doublet", "charges_e": ["Rh +0.36"], "dipole_D": 1.66, "symmetry_number": 1}, "HCl": {"spin": "singlet", "reacting_bonds": ["Cl–H 1.28 Å, order 0.99"], "charges_e": ["Cl -0.13"], "dipole_D": 1.26, "symmetry_number": 1}}, "reaction_enthalpy_at_298_K_kJ_mol": {"ωB97M-V": -35.4, "PW6B95-D3(BJ)": -41.2, "PBE0-D3(BJ)": -43.3, "r²SCAN-D4": -56.6, "range": "21.2 kJ/mol, 48% of their mean size", "signs": "agree"}, "of_which_zero_point_kJ_mol": -16.9, "reaction_entropy_at_298_K_J_mol_K": 23.9, "ωB97M-V_reaction_free_energy_at_1_bar_kJ_mol": {"100 °C": -44.6, "200 °C": -47.6, "300 °C": -50.7, "400 °C": -53.8}, "paths": [{"whole_spin": "doublet", "tries": 248, "path": "The lowest found. A lower one may exist.", "stages": [{"saddle_between": "the reactants' complex and the products' complex, by descents in DFT", "imaginary_mode_cm-1": "1044i", "enthalpy_over_the_free_reactants_at_298_K_kJ_mol": {"ωB97M-V": -11.3, "PW6B95-D3(BJ)": -28.3, "PBE0-D3(BJ)": -37.8, "r²SCAN-D4": -56.8, "range": "45.5 kJ/mol, 136% of their mean size", "signs": "agree"}, "of_which_zero_point_kJ_mol": -18.3, "entropy_at_298_K_J_mol_K": -109.1, "parting": ["C–H 1.31 Å, order 0.50"], "forming": ["Cl–H 1.52 Å, order 0.53"], "other_bonds_between_the_two": ["C–Cl 2.83 Å, order 0.12"], "charge_on_the_first_reactants_atoms_e": 0.19, "spin_on_them": 0.57, "structure_Å": "Rh 0.00 0.00 0.00; C 0.79 -1.34 -1.42; H 1.87 -1.19 -1.41; H 0.31 -1.26 -2.40; C 0.18 -2.06 -0.39; H -0.79 -2.55 -0.54; H 0.78 -2.47 0.43; C -1.45 0.62 -1.40; H -1.29 0.18 -2.39; H -1.44 1.72 -1.37; C -2.07 -0.11 -0.39; H -2.41 -1.13 -0.57; H -2.56 0.41 0.44; C -0.10 3.60 2.37; H -1.19 3.75 2.32; H 0.39 3.97 3.27; H 0.30 4.49 1.48; C 0.38 2.31 1.81; O -0.41 1.75 0.98; C 1.65 1.87 2.22; H 2.19 2.50 2.93; C 2.29 0.68 1.79; C 3.66 0.35 2.33; H 4.36 0.27 1.48; H 3.62 -0.64 2.82; H 4.03 1.10 3.04; O 1.81 -0.15 0.96; Cl 0.75 5.56 0.50"}], "lowest_complexes_found": [{"what": "the reactants' complex", "enthalpy_over_the_free_reactants_at_298_K_kJ_mol": {"ωB97M-V": -177.8, "PW6B95-D3(BJ)": -175.7, "PBE0-D3(BJ)": -175.9, "r²SCAN-D4": -193.5, "range": "17.8 kJ/mol, 10% of their mean size", "signs": "agree"}, "entropy_at_298_K_J_mol_K": -119.2, "parting": ["C–H 1.10 Å, order 0.95"], "forming": ["Cl–H 4.32 Å, order 0.00"], "other_bonds_between_the_two": ["Rh–Cl 2.45 Å, order 0.86"], "charge_on_the_first_reactants_atoms_e": 0.39, "spin_on_them": 0.8}]}], "rates": {"°C": [100, 200, 300, 400], "log10_rate_constant_cm3_per_molecule_and_s": {"ωB97M-V": [-10.6, -10.8, -10.9, -10.9], "PW6B95-D3(BJ)": [-9.4, -9.5, -9.6, -9.8], "PBE0-D3(BJ)": [-9.4, -9.4, -9.4, -9.4], "r²SCAN-D4": [-9.4, -9.4, -9.3, -9.3], "range": [1.2, 1.4, 1.6, 1.6]}, "ωB97M-V_log10_chance_per_collision": [-1.2, -1.4, -1.6, -1.7], "ωB97M-V_limited_at_300_°C_by": "a saddle", "ωB97M-V_tunnelling_factor_at_the_highest_saddle": [1.0, 1.0, 1.0, 1.0]}, "doubts": ["Some of these results are doubtful; see the notes after them."], "notes_on_the_results": {"doubts": ["DFT didn't confirm the potential's lowest saddle for a stage of the doublet path, so the one given is from its next, which was up to 39 kJ/mol higher.", "At 100 °C and 1 bar a complex's free energy in ωB97M-V is 89 kJ/mol under both the free reactants' and the products'. So once collisions have cooled it the pair can be held there, and the products may come far more slowly than this rate, which counts only free reactants."]}, "run_times": ["search over shapes, conformers and spins, with the learned potential OrbMol-v2, 2 runs (26 to 27 atoms): 146 to 177 s each on 16 vCPUs (AMD EPYC).", "ωB97X-D3(BJ) relaxations and vibrations, and single points in four functionals, in PySCF, 2 runs (26 to 27 atoms): 2,553 to 2,766 s each on 16 vCPUs (AMD EPYC, Intel Xeon).", "ωB97X-D3(BJ) relaxations and vibrations, and single points in four functionals, in PySCF, 2 runs (1 to 2 atoms): 4 to 8 s each on 4 vCPUs (AMD EPYC).", "search over shapes, conformers and spins, with the learned potential OrbMol-v2 (2 atoms): 10 s on 4 vCPUs (AMD EPYC).", "search for a reaction's path, with the learned potential OrbMol-v2, 2 runs (28 atoms): 1,381 to 2,043 s each on 16 vCPUs (AMD EPYC).", "ωB97X-D3(BJ) saddle search and vibrations, and single points in four functionals, in PySCF (28 atoms): 25,582 s on 16 vCPUs (AMD EPYC).", "ωB97X-D3(BJ) descents from a saddle, in PySCF (28 atoms): 5,271 s on 16 vCPUs (AMD EPYC).", "ωB97X-D3(BJ) relaxation of a complex, its vibrations, and single points in four functionals, in PySCF (28 atoms): 6,766 s on 16 vCPUs (Intel Xeon)."]}